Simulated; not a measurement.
{"formula": "Ba5SnCl5", "space_group": "C2/m", "property": "plasma frequency and Fermi velocity", "method": {"name": "r²SCAN+rVV10", "program": "The DFT code and BoltzTraP2 26.3.1", "known_error": "In our tests on 28 metals, its plasma frequencies missed the measured ones by 13% in the median and were mostly too high, most of all in the magnets Fe and FeSn, at 1.7 and 2.6 times the measured."}, "notes": ["BoltzTraP2 interpolated the bands from 138 irreducible k-points. The sums over the Fermi surface are at 300 K, without spin–orbit coupling. The plasma frequency is Drude's, unscreened. All electrons are taken to have one mean free path λ, which isn't calculated. Correlations that make electrons heavier are left out."], "structure": {"cell": {"a": 14.408, "b": 6.519, "c": 9.273, "beta": 108.41}, "sites": [["Ba", "2a", 0, 0, 0], ["Ba", "4i", 0.3318, 0, 0.1706], ["Ba", "4i", 0.3359, 0, 0.6621], ["Sn", "2b", 0, 0.5, 0], ["Cl", "2d", 0, 0.5, 0.5], ["Cl", "4i", 0.1729, 0, 0.8343], ["Cl", "4i", 0.1672, 0, 0.3395]], "relaxed_in": "r²SCAN+rVV10", "starting_structure": "a guess, made by putting other elements into a known structure and scaling its cell"}, "values": {"plasma_frequency_eV": 1.96, "rms_fermi_velocity_1e5_m_per_s": 4.39, "resistivity_times_mean_free_path_1e-16_ohm_m2": 57.4, "lowest_plasma_frequency_eV": 1.59, "highest_plasma_frequency_eV": 2.29, "resistivity_times_mean_free_path_along_best_axis_1e-16_ohm_m2": 43.6, "resistivity_times_mean_free_path_along_worst_axis_1e-16_ohm_m2": 80.9}, "ground_state": {"method": "r²SCAN+rVV10", "program": "dft", "energy_above_hull_meV_per_atom": 123, "magnetic_order": "none"}, "notes_on_the_results": {"notes": ["The plasma frequency is 2.29 eV along b, 1.93 at 12° from c and 1.59 at 12° from the normal to the bc plane, with a root mean square of 1.96. On their own k-mesh, these sums have 0.29 states per eV and atom at the Fermi level.", "The resistivity times λ is 43.6 × 10⁻¹⁶ Ω m² along b, 59.0 at 13° from c and 80.9 at 13° from the normal to the bc plane, with a harmonic mean of 57.4."]}, "run_times": {"this_property": ["r²SCAN+rVV10 single point with band energies, 3 runs (11 atoms, 120 k-points): from 8 s (bands at 58 k-points) to 25 s (bands at 320 k-points) on 16 vCPUs, summing to 53 s.", "BoltzTraP2, band interpolation and Boltzmann transport, 2 runs (11 atoms): 2 s (4 bands, 58 irreducible k-points) and 2 s (5 bands, 138 irreducible k-points) on 4 vCPUs (AMD EPYC).", "Together these used 14 vCPU-minutes."]}}